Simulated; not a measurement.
{"formula": "Sc3C2F", "space_group": "Immm", "property": "band gap", "method": {"name": "HSE06, without phonons or spin–orbit coupling, but for the values that name the coupling", "program": "dft"}, "notes": ["The change that spin–orbit coupling makes to the gap is from HSE06 made self-consistent with it.", "Coordinates of k are in the reciprocal axes of the conventional cell."], "caution": "The crystal's structure or ground state is in some doubt; see the notes after the results.", "values": {"band_gap_eV": 0.3, "gap_type": "indirect", "valence_top_at": "Γ", "conduction_bottom_at": "zone-boundary point k = (0, 0, 1)", "least_direct_gap_eV": 0.58, "least_direct_gap_at": "zone-boundary point k = (0, 0, 1)", "band_gap_with_spin_orbit_eV": 0.3, "least_direct_gap_with_spin_orbit_eV": 0.58}, "structure": {"cell": {"a": 3.314, "b": 4.624, "c": 10.038}, "sites": [["Sc", "2a", 0, 0, 0], ["Sc", "4i", 0, 0, 0.3138], ["C", "4j", 0.5, 0, 0.1621], ["F", "2d", 0.5, 0, 0.5]], "relaxed_in": "r²SCAN", "starting_structure": "a guess, made by putting other elements into another crystal's structure, and relaxing or resizing it with learned potentials"}, "ground_state": {"method": "r²SCAN", "program": "dft", "energy_above_hull_meV_per_atom": 0, "band_gap_eV": 0.0, "magnetic_order": "none"}, "notes_on_the_results": {"notes": ["The remaining notes are on the crystal's structure and ground state.", "The ground state's bands, in r²SCAN, touch or overlap only slightly, and that functional can close a real gap."], "on_the_method": {"known_error": "In our tests on 27 semiconductors to which it gave under 1 eV, HSE06 missed the measured gap by 0.2 eV on average."}}, "run_times": {"this_property": ["HSE06 single point with band energies, 2 runs (6 atoms, 243 k-points): 18 s (bands at 4 k-points) and 24 s (bands at 7 k-points) on 16 vCPUs (AMD EPYC).", "r²SCAN+SOC single point with band energies (6 atoms, 360 k-points, with a search for the band edges over many further k-points): 11 s on 16 vCPUs (AMD EPYC).", "HSE06+SOC single point with band energies, 2 runs (6 atoms, 243 k-points): 1.7 min (bands at 4 k-points) and 1.8 min (bands at 2 k-points) on 16 vCPUs (AMD EPYC).", "Together these used 70 vCPU-minutes."]}}